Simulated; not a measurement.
{"formula": "RaHCl", "space_group": "P4/nmm", "property": "Bader charges", "method": {"name": "r²SCAN+rVV10, with Bader's analysis of the density", "program": "our DFT code", "known_error": "In our tests on over 100 crystals, our DFT code's and VASP's mean charges of an element differed by 0.01 e in the median, and by about 0.3 e at most, in perchlorates, where our DFT code's match a calculation with all the electrons."}, "notes": ["A Bader charge is not an oxidation state: in a salt it's usually smaller, and in an alloy it also counts how the atoms share the space.", "Our own script averages the atoms' charges, and gives any maximum of the density on a bond between two like atoms of a non-metal or metalloid to those atoms.", "The values leave out spin–orbit coupling.", "The remaining notes are on the crystal's structure and ground state.", "Nearly all the compounds of Ra from which the hull is built are copies of like elements' compounds, so a missing competing phase is likelier than usual.", "The gap in r²SCAN+rVV10 is typically 20 to 30% too narrow, by our tests."], "values": {"mean_charges_e": {"Ra": 1.56, "H": -0.72, "Cl": -0.84}, "mean_basin_volumes_Å3": {"Ra": 30.1, "H": 12.4, "Cl": 32.5}}, "structure": {"origin_choice": 2, "cell": {"a": 4.526, "c": 7.327}, "sites": [["Ra", "2c", 0.25, 0.25, 0.2089], ["H", "2a", 0.75, 0.25, 0], ["Cl", "2c", 0.25, 0.25, 0.6563]], "relaxed_in": "r²SCAN+rVV10", "starting_structure": "a guess, made by putting other elements into another crystal's structure, with its cell estimated from like compounds, by learned potentials and a fit to DFT's volumes"}, "ground_state": {"method": "r²SCAN+rVV10", "program": "our DFT code", "energy_above_hull_meV_per_atom": 0, "magnetic_order": "none"}, "run_times": {"this_property": ["Our DFT code, r²SCAN+rVV10 single point with Bader charges (6 atoms, 256 k-points): 30 s on 4 vCPUs (Intel Xeon)."]}}